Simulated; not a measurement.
{"property": "ideal strength in uniaxial strain", "host": "Ga2O3", "host_structure": "β-gallia-type", "load": "uniaxial strain normal to (0 1 0)", "series": ["Ideal strengths of β-gallia-type Ga2O3", "The ideal strength of β-gallia-type crystals in uniaxial strain normal to (0 1 0)"], "definition": "The crystal is stretched along z, the normal to (0 1 0), with that plane's lattice held, as in a film on a rigid substrate. Its atoms relax, and its planes may slide. The x axis is along [1 0 0]. The ideal strength is the first peak of the true stress against the engineering strain, along a path that keeps the cell's periodicity and the symmetry that the load leaves. It is an upper bound for a crystal with no defects, and real ones usually fail far below it.", "method": "r²SCAN, PBEsol and RPBE each relaxed the crystal and followed its own path, in VASP 6.6.1 (a patched build), in a cell of 10 atoms with 192 k-points and Gaussian smearing of 0.07 eV. All values are from plane waves to 600 eV and the PAW datasets Ga_h and O_GW_new. Stresses were corrected for the basis's Pulay stress. An optimiser of ours relaxed whatever the load's symmetry leaves free, until what was left should change the stress by about 1% or 0.02 GPa, though a point, even the peak, can be some 6% high where the crystal is about to give way. The highest point was then nudged, within that symmetry, and relaxed again more tightly. A fall of under 2% or 0.03 GPa isn't counted as a peak. The peak is the highest calculated point, so its strain can be off by half a step, and its stress can be about 2% low. HSE06 is a single point at r²SCAN's peak, on 35 k-points. Its stress is the slope of its energy along that path, with r²SCAN's change to the finer mesh added, so it only estimates its own peak. The runs had no spin. r²SCAN's path was tested near its highest stress, and further back if it was unstable there. The test took the phonons by finite displacements (Phonopy), at the 3 wavevectors of a supercell of 30 atoms with 24 k-points, and long waves in every direction from the elastic constants under that stress. It misses instabilities at other wavevectors, and any that has healed by that strain. Wavevectors are in the conventional cell's reciprocal vectors. A long wave's stiffness isn't given where a phonon at Γ is imaginary. Gaps are those on the k-mesh. There is no spin–orbit coupling, zero-point motion or temperature.", "known_errors": "Values of this sort haven't been checked against measurements. In a sample of cases, a finer k-mesh with less smearing moved most peaks by under 1%, but several metals' by up to 7%. Where a curve pauses, the mesh can also decide whether that pause counts as the first peak, and so change the value severalfold. Single points in a second code, our DFT code, on the same structures gave most peak stresses within 2%, and all over 1 GPa within 6%. Where PBEsol's peak was estimated in the same way as HSE06's, as a test, it missed that functional's own by 1% at the median, but by over 10% in a few cases. ", "peak_stress_GPa": {"r2SCAN": 34.3, "PBEsol": 32.2, "RPBE": 26.6, "HSE06": 33.7}, "agreement": "The methods span 7.7 GPa, or 24% of their mean size.", "strain_at_the_peak_percent": {"r2SCAN": 21.0, "PBEsol": 21.0, "RPBE": 19.6}, "how_the_path_ends": {"r2SCAN, PBEsol and RPBE": "The stress passes through a smooth peak."}, "earlier_instability": "In r²SCAN the path becomes unstable at very roughly 6.1% strain and 17.9 GPa, which is 52% of its highest stress, by a long elastic wave that runs along about (-0.2, 1, 0) in x, y and z and moves the atoms along (0, 0, -1). The tests place it only between 17.8 and 24.1 GPa. Beyond that the crystal would leave this path. It may fail there, or turn into a less symmetric form that carries more, which wasn't followed.", "peak_stress_over_modulus_under_this_load_r2SCAN": 0.097, "unstrained_crystal": {"space_group": "C2/m (12)", "conventional_cell_to_which_the_indices_refer": {"r2SCAN": {"a_ang": 12.273, "b_ang": 3.045, "c_ang": 5.818, "beta": 103.79}, "PBEsol": {"a_ang": 12.291, "b_ang": 3.052, "c_ang": 5.816, "beta": 103.7}, "RPBE": {"a_ang": 12.606, "b_ang": 3.111, "c_ang": 5.931, "beta": 103.67}}, "modulus_under_this_load_from_the_elastic_constants_r2SCAN_GPa": 354, "the_same_from_a_parabola_through_the_path's_first_three_points_r2SCAN_GPa": 356, "structure_r2SCAN": {"cell_ang": [[6.137, 0.0, -1.522], [6.137, 0.0, 1.522], [-1.387, -5.65, 0.0]], "atoms_ang": ["Ga 0.010 -4.492 0.000", "Ga 10.876 -1.158 0.000", "Ga 3.240 -3.873 0.000", "Ga 7.647 -1.777 0.000", "O 1.868 -0.618 0.000", "O 9.019 -5.032 0.000", "O 1.346 -3.182 0.000", "O 9.541 -2.468 0.000", "O 5.735 -1.447 0.000", "O 5.152 -4.204 0.000"]}}, "path_r2SCAN": {"columns": ["strain_percent", "stress_GPa", "energy_meV_per_atom", "volume_change_percent", "the_Ga–O_bond_that_stretches_most_ang", "gap_eV"], "rows": ["0.0 | -0.01 | 0.0 | 0.0 | 2.078 | 2.96", "1.2 | 4.12 | 1.5 | 1.2 | 2.096 | 2.86", "3.0 | 9.76 | 9.6 | 3.0 | 2.125 | 2.67", "6.0 | 17.8 | 36.8 | 6.0 | 2.178 | 2.36", "9.0 | 24.1 | 78.3 | 9.0 | 2.238 | 2.06", "12.0 | 29.0 | 130.8 | 12.0 | 2.304 | 1.76", "15.0 | 32.2 | 191.2 | 15.0 | 2.383 | 1.49", "18.0 | 34.0 | 256.4 | 18.0 | 2.476 | 1.26", "21.0 | 34.3 | 323.8 | 21.0 | 2.593 | 1.06", "24.0 | 33.7 | 390.9 | 24.0 | 2.718 | 0.9", "27.0 | 31.4 | 454.6 | 27.0 | 2.866 | 0.8"]}, "tests_of_stability_r2SCAN": {"columns": ["strain_percent", "lowest_phonon", "stiffness_of_the_softest_long_wave_GPa"], "rows": ["6.0 | 3.00 THz at q = (1, 0.333, 0) | 2.1", "9.0 | 1.86 THz at q = (1, 0.333, 0) | -113.5", "12.0 | 1.33i THz at q = (1, 0.333, 0) | –", "18.0 | 2.58i THz at q = (1, 0.333, 0) | –"]}, "path_PBEsol_strain_percent_and_stress_GPa": "0.0 -0.01; 1.2 3.87; 3.0 9.16; 6.0 16.7; 9.0 22.7; 12.0 27.2; 15.0 30.3; 18.0 32.0; 21.0 32.2; 22.5 31.8; 24.0 31.3", "path_RPBE_strain_percent_and_stress_GPa": "0.0 0.01; 1.2 3.41; 3.0 8.07; 6.0 14.6; 9.0 19.6; 12.0 23.3; 15.0 25.6; 18.0 26.5; 19.6 26.6; 21.0 26.4; 24.0 25.8", "at_the_highest_stress_r2SCAN": {"space_group": "C2/m (12)", "stresses_xx_yy_zz_yz_xz_xy_GPa_tension_positive": [20.5, 4.46, 34.3, 0.0, 0.0, -2.24], "bonds_in_the_cell_with_their_lengths_unstrained_and_here_ang": ["4 Ga–O: 2.08 to 2.59", "4 Ga–O: 1.84 to 2.04", "4 Ga–O: 1.95 to 2.07", "2 Ga–O: 1.84 to 1.86", "2 Ga–O: 1.87 to 1.89", "2 Ga–O: 1.94 to 1.93", "2 Ga–O: 2.02 to 1.91"], "structure": {"cell_ang": [[6.137, 0.0, -1.842], [6.137, 0.0, 1.842], [-1.387, -5.65, 0.0]], "atoms_ang": ["Ga -0.164 -4.471 0.000", "Ga 11.050 -1.179 0.000", "Ga 3.224 -4.039 0.000", "Ga 7.663 -1.612 0.000", "O 1.509 -0.657 0.000", "O 9.378 -4.993 0.000", "O 1.414 -3.433 0.000", "O 9.473 -2.218 0.000", "O 5.736 -1.468 0.000", "O 5.151 -4.182 0.000"]}}, "gaps_there_on_HSE06's_mesh_eV": {"HSE06": 2.16, "r2SCAN": 1.07}, "run_times": ["r²SCAN relaxation of the crystal, in VASP (10 atoms): 668 s on 32 vCPUs (AMD EPYC).", "r²SCAN relaxations along the path, in VASP, 2 runs (10 atoms): 1,215 to 1,398 s each on 32 vCPUs (AMD EPYC).", "HSE06 single point at the peak, in VASP (10 atoms): 978 s on 32 vCPUs (AMD EPYC).", "r²SCAN single point at the peak, in VASP (10 atoms): 83 s on 32 vCPUs (AMD EPYC).", "r²SCAN phonons and stiffness of the unstrained crystal, in VASP (30 atoms): 4,075 s on 32 vCPUs (Intel Xeon).", "r²SCAN phonons and stiffness of the strained crystal, in VASP, 4 runs (30 atoms): 4,615 to 10,155 s each on 32 vCPUs (AMD EPYC).", "PBEsol relaxation of the crystal, in VASP (10 atoms): 133 s on 32 vCPUs (AMD EPYC).", "PBEsol relaxations along the path, in VASP (10 atoms): 984 s on 32 vCPUs (Intel Xeon).", "RPBE relaxation of the crystal, in VASP (10 atoms): 232 s on 32 vCPUs (AMD EPYC).", "RPBE relaxations along the path, in VASP (10 atoms): 1,175 s on 32 vCPUs (AMD EPYC)."]}